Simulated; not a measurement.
{"material": "I-42d ZnCN₂(110) on P6₃mc GaN(10-10)", "family": "junctions of semiconductors and insulators", "design": {"substrate": "GaN", "film": "ZnCN2", "fit": 1}, "method": "One abrupt interface between two stoichiometric slabs in vacuum, at 0 K, with the film strained to the substrate. Indices are on the axes of each space group's standard setting. Each crystal was relaxed beforehand in r²SCAN+rVV10 in VASP. The learned potential PET-MAD ranked its faces and endings, and with D3 chose the arrangement, and but for magnetic metals and some other magnets set the film's thinning and inner displacements and each slab's far face, which DFT holds as they are. r²SCAN+rVV10 in our DFT code (PAW, 480 eV, dipole correction) relaxed up to 6 Å on each side of the interface, and the same atoms of each slab alone, for up to three pairs of endings. The values are those of the pair with the highest work of separation less the cost of its two cuts, which is the potential's less what the bare slabs gain in DFT. Band edges are those of the unstrained bulk crystals in HSE06, plus any spin–orbit shift from r²SCAN in VASP, lined up by the atoms' potentials in each slab's middle, and followed to the interface along any field there.", "check_against_measurements": {"summary": "The valence offsets were compared with published measurements on 103 pairs, whatever face was measured, and the conduction offsets on 40, many of them derived from measured gaps. They were 0.91 and 0.93 eV off (root mean square). Half of the valence offsets were within 0.38 eV, but 19 missed by over 1 eV, and the worst by 3.9 eV. Sorted afterwards, those with a face that is said to be made neutral by a partly filled plane, or with a warning of a field, did no better than predicting no change, and those with a gap of over 6 eV were about 1.2 eV off. The work and the dipole are unchecked. About a fifth of the library was added after this comparison: most of its magnets, ordered alloys and semimetals, every crystal of over 24 atoms, and those with Pr, Nd or a noble gas.", "properties": {"valence offset": {"bar": "missed, with a mean error in a change of 0.92 eV, against a bar of 0.35 and 1.76 for predicting no change", "least_change_taken_as_resolved": "0.95 eV"}, "conduction offset": {"bar": "missed, with a mean error in a change of 0.70 eV, against a bar of 0.35 and 1.42 for predicting no change", "least_change_taken_as_resolved": "0.95 eV"}}}, "known_limit": "Our DFT code often warns that a k-mesh, which is shifted off Γ, lacks the crystal's symmetry. For 107 bulk crystals with that warning, the HSE06 gaps were within 0.1 eV of VASP's. Its effect on the slabs is untested.", "warnings": ["Nothing tests how far the two crystals would react in time, or whether this interface could be grown. Other faces, endings or oxygen contents can give very different values."], "caution": "Some of these results are doubtful; see the notes after them.", "substrate": {"formula": "GaN", "space_group": "P6_3mc", "lattice_lengths_A": [3.182, 3.182, 5.183], "face": "(10-10)", "cells_in_the_ending": 1, "outer_planes_before_relaxing": "GaN, GaN at 0.9 Å, GaN at 2.8 Å", "on_the_relaxed_bare_face": "each element's outermost atom lies at a depth of 0.0 Å for N and 0.2 Å for Ga", "hse06_gap_eV": 3.2, "r2scan_rvv10_gap_without_spin_orbit_coupling_eV": 2.32, "spin_orbit_coupling_included": true, "bare_ionisation_energy_eV": 6.54, "bare_electron_affinity_eV": 3.34}, "film": {"formula": "ZnCN2", "space_group": "I-42d", "lattice_lengths_A": [8.693, 8.693, 5.449], "face": "(110)", "cells_in_the_ending": 1, "outer_planes_before_relaxing": "N, ZnC at 0.5 Å, N₂ at 0.8 Å, ZnC at 1.1 Å", "on_the_relaxed_bare_face": "each element's outermost atom lies at a depth of 0.0 Å for N, 0.3 Å for C and 1.0 Å for Zn", "note": "The lattice lengths are the unstrained crystal's, and the bare levels the strained film's.", "hse06_gap_eV": 4.92, "r2scan_rvv10_gap_without_spin_orbit_coupling_eV": 3.79, "spin_orbit_coupling_included": true, "bare_ionisation_energy_eV": 7.58, "bare_electron_affinity_eV": 2.66}, "fit": "2 cells of ZnCN₂(110) on 4 of GaN(10-10), with [001] along [0001], in 66.0 Å² and 208 atoms; the film is strained by +3.5% and −4.9% in the plane and +1.8% along its normal", "values": {"valence_offset_eV": -0.86, "conduction_offset_eV": 0.86, "work_of_separation_J_per_m2": 1.29, "shortest_distance_across_A": 1.99, "interface_dipole_eV": 0.18, "alignment": "straddling (type I), with the lower conduction edge in GaN and the higher valence edge in GaN"}, "standard_errors": {}, "definitions": {"valence_offset_eV": "The film's valence edge less the substrate's.", "conduction_offset_eV": "The film's conduction edge less the substrate's.", "work_of_separation_J_per_m2": "The energy to part the interface into two relaxed slabs, with the film still strained.", "shortest_distance_across_A": "The shortest distance between an atom of the substrate and one of the film.", "interface_dipole_eV": "How far joining raises the film's levels against the substrate's, from where a common vacuum level puts them."}, "search": ["the learned potential PET-MAD, with D3's dispersion, relaxed 32 placings, and has a work of separation of 1.27 J/m² for this one", "GaN ends, before relaxing and in one cell of its face, in GaN, GaN at 0.9 Å, GaN at 2.8 Å", "ZnCN₂ ends, before relaxing and in one cell of its face, in N, ZnC at 0.5 Å, N₂ at 0.8 Å, ZnC at 1.1 Å"], "other_endings": [], "bonding": "shortest distance across 1.99 Å (Zn–N, the film's atom first); contacts within 1.17 times their covalent radii and 0.7 Å of both atoms' shortest: Zn–N 4.5 per nm² at 1.99–2.01 Å, N–Ga 6.1 per nm² at 2.02–2.08 Å", "structure": {"cell_A": [[0.0, 5.183, 0.0], [-12.729, 0.0, 0.0], [0.0, 0.0, 50.4]], "symbols": "Ga N Ga N Ga N Ga N Ga N Ga N Ga N Ga N Ga N Ga N Ga N Ga N Ga N Ga N Ga N Ga N Ga N Ga N Ga N Ga N Ga N Ga N Ga N Ga N Ga N Ga N Ga N Ga N Ga N Ga N Ga N Ga N Ga N Ga N Ga N Ga N Ga N Ga N Ga N Ga N Ga N Ga N Ga N Ga N Ga N Ga N Ga N Ga N Ga N Ga N Ga N Ga N Ga N Ga N Ga N Ga N N C Zn N N Zn C N N C Zn N N Zn C N N C Zn N N Zn C N N C Zn N N Zn C N N C Zn N N Zn C N N C Zn N N Zn C N N C Zn N N Zn C N N C Zn N N Zn C N N C Zn N N Zn C N N C Zn N N Zn C N N C Zn N N Zn C N N C Zn N N Zn C N", "substrate_atoms": 112, "positions_from_the_learned_potential_A": [[-6.37, 5.01, 7.25], [-6.36, 3.22, 6.99], [-7.95, 2.61, 7.79], [-7.96, 0.66, 7.87], [-7.96, 5.16, 9.77], [-7.96, 3.22, 9.71], [-9.55, 2.61, 10.62], [-9.55, 0.65, 10.63], [-6.36, 5.18, 12.47], [-6.36, 3.23, 12.47], [-7.96, 2.59, 13.39], [-7.96, 0.64, 13.39], [-7.96, 5.18, 15.23], [-7.96, 3.23, 15.23], [-9.55, 2.59, 16.15], [-9.55, 0.64, 16.15], [-6.36, 5.18, 17.98], [-6.36, 3.23, 17.98], [-7.96, 2.59, 18.9], [-7.96, 0.64, 18.9], [-7.96, 0.01, 20.75], [-7.96, 3.24, 20.73], [-9.55, 2.6, 21.64], [-9.54, 0.65, 21.68], [-6.34, 0.03, 23.5], [-6.36, 3.25, 23.48], [-7.95, 2.61, 24.32], [-7.91, 0.69, 24.41], [-3.18, 5.01, 7.25], [-3.18, 3.22, 6.99], [-4.77, 2.61, 7.79], [-4.77, 0.66, 7.87], [-4.77, 5.16, 9.77], [-4.77, 3.22, 9.71], [-6.36, 2.61, 10.62], [-6.37, 0.65, 10.63], [-3.18, 5.18, 12.47], [-3.18, 3.23, 12.47], [-4.77, 2.59, 13.39], [-4.77, 0.64, 13.39], [-4.77, 5.18, 15.23], [-4.77, 3.23, 15.23], [-6.36, 2.59, 16.15], [-6.36, 0.64, 16.15], [-3.18, 5.18, 17.98], [-3.18, 3.23, 17.98], [-4.77, 2.59, 18.9], [-4.77, 0.64, 18.9], [-4.77, 0.0, 20.73], [-4.78, 3.23, 20.73], [-6.37, 2.6, 21.63], [-6.36, 0.65, 21.64], [-3.14, 5.17, 23.48], [-3.2, 3.22, 23.48], [-4.77, 2.52, 24.31], [-4.74, 0.6, 24.38], [-0.0, 5.01, 7.25], [-12.73, 3.22, 6.99], [-1.59, 2.61, 7.79], [-1.59, 0.66, 7.87], [-1.59, 5.16, 9.77], [-1.59, 3.22, 9.71], [-3.18, 2.61, 10.62], [-3.18, 0.65, 10.63], [-0.0, 5.18, 12.47], [-0.0, 3.23, 12.47], [-1.59, 2.59, 13.39], [-1.59, 0.64, 13.39], [-1.59, 5.18, 15.23], [-1.59, 3.23, 15.23], [-3.18, 2.59, 16.15], [-3.18, 0.64, 16.15], [-0.0, 5.18, 17.98], [-0.0, 3.23, 17.98], [-1.59, 2.59, 18.9], [-1.59, 0.64, 18.9], [-1.58, 0.01, 20.75], [-1.6, 3.23, 20.73], [-3.19, 2.58, 21.64], [-3.19, 0.63, 21.62], [-12.72, 0.01, 23.53], [-0.03, 3.25, 23.47], [-1.61, 2.47, 24.3], [-1.57, 0.61, 24.28], [-9.55, 5.01, 7.25], [-9.55, 3.22, 6.99], [-11.14, 2.61, 7.79], [-11.14, 0.66, 7.87], [-11.14, 5.16, 9.77], [-11.14, 3.22, 9.71], [-12.73, 2.61, 10.62], [-0.0, 0.65, 10.63], [-9.55, 5.18, 12.47], [-9.55, 3.23, 12.47], [-11.14, 2.59, 13.39], [-11.14, 0.64, 13.39], [-11.14, 5.18, 15.23], [-11.14, 3.23, 15.23], [-12.73, 2.59, 16.15], [-12.73, 0.64, 16.15], [-9.55, 5.18, 17.98], [-9.55, 3.23, 17.98], [-11.14, 2.59, 18.9], [-11.14, 0.64, 18.9], [-11.13, 0.01, 20.74], [-11.14, 3.24, 20.73], [-0.01, 2.58, 21.63], [-12.7, 0.64, 21.64], [-9.53, 0.05, 23.55], [-9.56, 3.28, 23.49], [-11.18, 2.59, 24.27], [-11.12, 0.67, 24.45], [-12.1, 4.03, 43.41], [-11.6, 2.99, 43.13], [-9.3, 1.78, 42.41], [-11.12, 1.87, 42.85], [-8.02, 3.23, 42.49], [-12.35, 0.43, 42.39], [-8.39, 4.31, 42.04], [-8.7, 0.18, 41.53], [-12.09, 0.3, 40.35], [-12.43, 4.42, 39.88], [-8.41, 0.46, 39.57], [-0.08, 3.34, 39.43], [-9.65, 1.99, 39.34], [-11.65, 1.78, 39.14], [-9.22, 3.05, 38.9], [-8.82, 4.1, 38.44], [-11.88, 1.52, 37.15], [-11.43, 0.48, 36.68], [-9.0, 4.38, 36.46], [-10.96, 4.63, 36.24], [-7.78, 0.74, 36.23], [-12.18, 3.08, 36.01], [-8.24, 1.78, 35.79], [-8.7, 2.81, 35.32], [-12.08, 2.88, 34.03], [-12.38, 1.79, 33.57], [-8.36, 3.07, 33.35], [-0.0, 0.72, 33.12], [-9.55, 4.6, 33.1], [-11.54, 4.36, 32.87], [-9.2, 0.5, 32.65], [-8.9, 1.58, 32.18], [-11.85, 4.01, 30.89], [-11.49, 2.95, 30.38], [-9.1, 1.58, 30.14], [-11.09, 1.92, 29.87], [-7.76, 2.91, 29.59], [-12.22, 0.31, 29.65], [-8.36, 4.01, 29.55], [-9.02, 4.99, 29.47], [-12.3, 4.82, 27.59], [-11.89, 3.82, 26.95], [-7.81, 0.15, 26.35], [-11.55, 2.9, 26.26], [-9.27, 1.38, 27.11], [-11.11, 0.91, 26.45], [-8.79, 2.43, 26.74], [-8.22, 3.39, 26.22], [-5.73, 1.44, 43.41], [-5.24, 0.4, 43.13], [-2.93, 4.37, 42.41], [-4.76, 4.46, 42.85], [-1.66, 0.64, 42.49], [-5.99, 3.02, 42.39], [-2.02, 1.71, 42.04], [-2.34, 2.77, 41.53], [-5.73, 2.89, 40.35], [-6.07, 1.82, 39.88], [-2.04, 3.05, 39.57], [-6.44, 0.75, 39.43], [-3.29, 4.58, 39.34], [-5.29, 4.37, 39.14], [-2.86, 0.45, 38.9], [-2.45, 1.5, 38.44], [-5.51, 4.11, 37.15], [-5.06, 3.08, 36.68], [-2.63, 1.78, 36.46], [-4.6, 2.04, 36.24], [-1.42, 3.33, 36.23], [-5.81, 0.49, 36.01], [-1.88, 4.37, 35.79], [-2.34, 0.22, 35.32], [-5.71, 0.29, 34.03], [-6.02, 4.39, 33.57], [-2.0, 0.48, 33.35], [-6.37, 3.31, 33.12], [-3.19, 2.01, 33.1], [-5.18, 1.77, 32.87], [-2.83, 3.09, 32.65], [-2.54, 4.17, 32.18], [-5.33, 1.38, 30.9], [-5.04, 0.31, 30.39], [-2.64, 4.57, 30.28], [-4.67, 4.43, 29.91], [-1.43, 0.89, 29.84], [-5.92, 2.95, 29.94], [-1.68, 2.04, 29.48], [-1.89, 3.18, 29.13], [-5.09, 3.11, 26.25], [-5.65, 2.14, 26.75], [-1.66, 4.21, 27.42], [-6.12, 1.07, 27.13], [-2.89, 0.53, 27.07], [-4.64, 5.06, 26.25], [-2.42, 1.58, 26.67], [-1.95, 2.64, 26.26]], "relaxed_positions_A": [[-6.37, 5.01, 7.25], [-6.36, 3.22, 6.99], [-7.95, 2.61, 7.79], [-7.96, 0.66, 7.87], [-7.96, 5.16, 9.77], [-7.96, 3.22, 9.71], [-9.55, 2.61, 10.62], [-9.55, 0.65, 10.63], [-6.36, 5.18, 12.47], [-6.36, 3.23, 12.47], [-7.96, 2.59, 13.39], [-7.96, 0.64, 13.39], [-7.96, 5.18, 15.23], [-7.96, 3.23, 15.23], [-9.55, 2.59, 16.15], [-9.55, 0.64, 16.15], [-6.36, 5.18, 17.98], [-6.36, 3.23, 17.98], [-7.96, 2.59, 18.9], [-7.96, 0.64, 18.9], [-7.96, 0.01, 20.75], [-7.96, 3.24, 20.74], [-9.55, 2.6, 21.64], [-9.54, 0.65, 21.68], [-6.35, 0.02, 23.5], [-6.37, 3.25, 23.49], [-7.96, 2.6, 24.32], [-7.92, 0.69, 24.42], [-3.18, 5.01, 7.25], [-3.18, 3.22, 6.99], [-4.77, 2.61, 7.79], [-4.77, 0.66, 7.87], [-4.77, 5.16, 9.77], [-4.77, 3.22, 9.71], [-6.36, 2.61, 10.62], [-6.37, 0.65, 10.63], [-3.18, 5.18, 12.47], [-3.18, 3.23, 12.47], [-4.77, 2.59, 13.39], [-4.77, 0.64, 13.39], [-4.77, 5.18, 15.23], [-4.77, 3.23, 15.23], [-6.36, 2.59, 16.15], [-6.36, 0.64, 16.15], [-3.18, 5.18, 17.98], [-3.18, 3.23, 17.98], [-4.77, 2.59, 18.9], [-4.77, 0.64, 18.9], [-4.77, -0.0, 20.73], [-4.78, 3.23, 20.73], [-6.37, 2.59, 21.63], [-6.36, 0.64, 21.65], [-3.14, 5.16, 23.49], [-3.21, 3.21, 23.49], [-4.78, 2.51, 24.32], [-4.75, 0.6, 24.4], [-0.0, 5.01, 7.25], [-12.73, 3.22, 6.99], [-1.59, 2.61, 7.79], [-1.59, 0.66, 7.87], [-1.59, 5.16, 9.77], [-1.59, 3.22, 9.71], [-3.18, 2.61, 10.62], [-3.18, 0.65, 10.63], [0.0, 5.18, 12.47], [0.0, 3.23, 12.47], [-1.59, 2.59, 13.39], [-1.59, 0.64, 13.39], [-1.59, 5.18, 15.23], [-1.59, 3.23, 15.23], [-3.18, 2.59, 16.15], [-3.18, 0.64, 16.15], [0.0, 5.18, 17.98], [0.0, 3.23, 17.98], [-1.59, 2.59, 18.9], [-1.59, 0.64, 18.9], [-1.58, 0.0, 20.74], [-1.6, 3.23, 20.74], [-3.19, 2.57, 21.64], [-3.19, 0.63, 21.63], [-12.73, -0.0, 23.52], [-0.03, 3.23, 23.47], [-1.61, 2.45, 24.28], [-1.58, 0.58, 24.31], [-9.55, 5.01, 7.25], [-9.55, 3.22, 6.99], [-11.14, 2.61, 7.79], [-11.14, 0.66, 7.87], [-11.14, 5.16, 9.77], [-11.14, 3.22, 9.71], [-12.73, 2.61, 10.62], [-0.0, 0.65, 10.63], [-9.55, 5.18, 12.47], [-9.55, 3.23, 12.47], [-11.14, 2.59, 13.39], [-11.14, 0.64, 13.39], [-11.14, 5.18, 15.23], [-11.14, 3.23, 15.23], [-12.73, 2.59, 16.15], [-12.73, 0.64, 16.15], [-9.55, 5.18, 17.98], [-9.55, 3.23, 17.98], [-11.14, 2.59, 18.9], [-11.14, 0.64, 18.9], [-11.13, 0.01, 20.74], [-11.14, 3.23, 20.74], [-0.01, 2.58, 21.62], [-12.7, 0.63, 21.64], [-9.53, 0.04, 23.56], [-9.56, 3.27, 23.49], [-11.18, 2.58, 24.25], [-11.13, 0.66, 24.45], [-12.12, 4.03, 43.39], [-11.63, 2.99, 43.1], [-9.32, 1.78, 42.39], [-11.14, 1.86, 42.83], [-8.05, 3.23, 42.47], [-12.38, 0.42, 42.37], [-8.41, 4.3, 42.02], [-8.73, 0.18, 41.51], [-12.12, 0.3, 40.33], [-12.46, 4.41, 39.86], [-8.43, 0.45, 39.54], [-0.1, 3.34, 39.41], [-9.67, 1.98, 39.32], [-11.68, 1.77, 39.11], [-9.25, 3.04, 38.88], [-8.84, 4.09, 38.42], [-11.9, 1.51, 37.13], [-11.45, 0.48, 36.66], [-9.02, 4.37, 36.44], [-10.99, 4.62, 36.22], [-7.8, 0.73, 36.21], [-12.2, 3.08, 35.99], [-8.27, 1.77, 35.76], [-8.72, 2.8, 35.3], [-12.1, 2.87, 34.0], [-12.4, 1.79, 33.54], [-8.39, 3.06, 33.32], [-0.03, 0.71, 33.1], [-9.57, 4.6, 33.07], [-11.57, 4.36, 32.84], [-9.22, 0.49, 32.62], [-8.92, 1.58, 32.16], [-11.86, 4.0, 30.87], [-11.49, 2.95, 30.36], [-9.1, 1.55, 30.09], [-11.09, 1.91, 29.86], [-7.75, 2.9, 29.6], [-12.21, 0.3, 29.6], [-8.38, 3.99, 29.53], [-9.05, 4.96, 29.44], [-12.31, 4.83, 27.59], [-11.88, 3.83, 26.96], [-7.8, 0.16, 26.36], [-11.53, 2.92, 26.26], [-9.27, 1.4, 27.13], [-11.08, 0.9, 26.43], [-8.78, 2.46, 26.76], [-8.2, 3.4, 26.22], [-5.76, 1.44, 43.39], [-5.26, 0.39, 43.1], [-2.95, 4.37, 42.39], [-4.78, 4.45, 42.83], [-1.68, 0.63, 42.47], [-6.01, 3.02, 42.37], [-2.05, 1.71, 42.02], [-2.36, 2.77, 41.51], [-5.75, 2.89, 40.33], [-6.09, 1.82, 39.86], [-2.07, 3.04, 39.54], [-6.47, 0.75, 39.41], [-3.31, 4.57, 39.32], [-5.31, 4.37, 39.11], [-2.88, 0.45, 38.88], [-2.47, 1.5, 38.42], [-5.54, 4.1, 37.13], [-5.09, 3.07, 36.66], [-2.65, 1.78, 36.44], [-4.62, 2.03, 36.22], [-1.44, 3.32, 36.21], [-5.84, 0.49, 35.99], [-1.9, 4.36, 35.76], [-2.36, 0.21, 35.3], [-5.73, 0.28, 34.0], [-6.04, 4.38, 33.54], [-2.02, 0.47, 33.32], [-6.39, 3.3, 33.1], [-3.21, 2.01, 33.07], [-5.2, 1.77, 32.84], [-2.86, 3.09, 32.62], [-2.56, 4.17, 32.16], [-5.33, 1.37, 30.87], [-5.04, 0.3, 30.36], [-2.61, 4.58, 30.24], [-4.65, 4.42, 29.89], [-1.41, 0.91, 29.88], [-5.89, 2.93, 29.86], [-1.66, 2.05, 29.49], [-1.86, 3.19, 29.12], [-5.06, 3.13, 26.28], [-5.64, 2.16, 26.79], [-1.66, 4.25, 27.38], [-6.11, 1.09, 27.17], [-2.89, 0.56, 27.11], [-4.64, 5.07, 26.25], [-2.4, 1.61, 26.7], [-1.92, 2.65, 26.27]], "largest_force_eV_per_A": 0.066}, "notes_on_the_results": {"warnings": ["The joined cell has rearranged, moving an atom of N in ZnCN₂ by 1.6 Å, and another search could end elsewhere."]}, "run_times": ["structure search with the learned potential PET-MAD and D3 (208 atoms): 668 s on 16 vCPUs (AMD EPYC).", "r²SCAN+rVV10 potentials and edges of a bulk crystal in our DFT code, 2 runs (4 to 16 atoms): 6 to 10 s each on 16 vCPUs (AMD EPYC, Intel Xeon).", "HSE06 band edges of a bulk crystal in our DFT code, 2 runs (4 to 16 atoms): 9 to 15 s each on 16 vCPUs (AMD EPYC, Intel Xeon).", "r²SCAN+rVV10 relaxation of a slab in our DFT code, 3 runs (96 to 208 atoms): 131 to 1,391 s each on 16 vCPUs (Intel Xeon).", "r²SCAN+rVV10 single point of a slab in our DFT code, 3 runs (96 to 208 atoms): 44 to 369 s each on 16 vCPUs (Intel Xeon)."]}